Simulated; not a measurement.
{"formula": "KTi2V3O12", "space_group": "R-3c", "property": "orbital make-up of the electronic states", "method": {"name": "r²SCAN, with Löwdin's projections of the states", "program": "our DFT code", "known_error": "In our tests on 61 crystals, our DFT code and VASP agreed within 0.05 eV on a centre and 1 point on a share nine times in ten, but another choice of orbitals often changes a share by 10 to 60% of itself, and typically moves a centre by 0.1 eV, or by 0.3 for an early metal's d and 0.7 for a metal's p."}, "notes": ["Our DFT code projects the states on free atoms' orbitals, made orthogonal by Löwdin's method, and our own script averages over energy, so counts and shares are approximate.", "A shell's centre is the mean energy of the middle 80% of its filled states, over all its element's atoms, and its marks are the means around their 10% and 90% points. Its count includes its share of the bonds, so a formally empty shell has one too.", "What a shell has below the lowest energy that is counted, as in the 2s bands of N, O and F, is left out, so its count can be short.", "Energies are from the valence-band top, and states are counted down to −12 eV, or −17 for K 3p. A shell may have gaps between its marks, so its centre is a mean and needn't be a level. Weight in a distant band can pull a mark far out, and the centre too.", "The shares of the highest filled and the lowest empty state are means over any states that are degenerate with them. Those within 0.3 eV can differ, since a flatter band nearby can outweigh that state.", "The rest of the states lies in shells that aren't named, such as most elements' outer s, or in no orbital, as between the atoms. Most metals' empty p shells aren't projected on, so their neighbours' counts and shares take in part of that weight.", "The remaining notes are on the crystal's structure and ground state.", "In our tests on thirteen oxides of pentavalent V, the gap in r²SCAN was from 13% narrower than the measured one to 30% wider, and more often wider."], "values": {"filled_shells": {"K 3p": {"electrons_per_atom": 6.0, "centre_eV": -11.22, "lower_mark_eV": -11.3, "upper_mark_eV": -11.1}, "Ti 3d": {"electrons_per_atom": 1.9, "centre_eV": -3.46, "lower_mark_eV": -4.4, "upper_mark_eV": -1.5}, "V 3d": {"electrons_per_atom": 2.9, "centre_eV": -3.37, "lower_mark_eV": -4.4, "upper_mark_eV": -1.9}, "O 2p": {"electrons_per_atom": 4.8, "centre_eV": -2.33, "lower_mark_eV": -4.2, "upper_mark_eV": -0.6}}, "shares_within_0.3_eV_of_the_valence_band_top_percent": {"O 2p": 98, "V 3d": 1, "the rest": 1}, "shares_within_0.3_eV_of_the_conduction_band_bottom_percent": {"Ti 3d": 50, "V 3d": 41, "O 2p": 7, "the rest": 2}, "shares_of_the_highest_filled_state_percent": {"O 2p": 99, "the rest": 1}, "shares_of_the_lowest_empty_state_percent": {"Ti 3d": 52, "V 3d": 43, "O 2p": 3, "the rest": 1}}, "structure": {"cell": {"a": 8.931, "c": 23.778}, "sites": [["K", "6b", 0, 0, 0], ["Ti", "12c", 0, 0, 0.1456], ["V", "18e", 0.2808, 0, 0.25], ["O", "36f", 0.0299, 0.1872, 0.9039], ["O", "36f", 0.0429, 0.1955, 0.1925]], "relaxed_in": "r²SCAN", "starting_structure": "a guess, made by putting other elements into another crystal's structure, and relaxing or resizing it with learned potentials"}, "ground_state": {"method": "r²SCAN", "program": "our DFT code", "energy_above_hull_meV_per_atom": 0, "magnetic_order": "none"}, "notes_on_the_results": {"notes": ["The highest energy at which K 3p holds most of the states is −11.13 eV, and the next band begins 6.50 eV above that."]}, "run_times": {"this_property": ["Our DFT code, r²SCAN single point with density of states (36 atoms, 4×4×4 k-mesh, 8×8×8 k-mesh for the density of states): 86 s on 16 vCPUs (Intel Xeon)."]}}